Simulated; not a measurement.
{"reaction": "Rh(cod)Cp + AlCl3 → Rh(cod)Cl + AlCpCl2", "what": "Exchange of ligands in the gas: Cp on Rh changes places with Cl on the Al of AlCl3.", "abbreviations": {"cod": "1,5-cyclooctadiene, C8H12", "Cp": "cyclopentadienyl, C5H5"}, "about": "One reaction of two uncharged molecules in the gas. The first is a precursor for atomic layer or chemical vapour deposition, a fragment of one or the product of its earlier exchanges, and the other a co-reactant, etchant, by-product or radical that it may meet. Such reactions run where doses overlap, and are only analogues of those on a surface. The reaction was listed by rule, so the same pair may react faster in another way, and its molecules may never have been made. Each is taken as a monomer, though some, such as BH3 and many of Al's, dimerise. Formulas show which atoms are joined, and no multiple bonds.", "method": {"program": "PySCF 2.15.1, in Gaussian basis sets with density fitting. Elements beyond Kr have scalar-relativistic core potentials, and lighter ones no relativity.", "search": "The learned potential OrbMol-v2 searched each molecule's shapes, conformers and spins. It sought the path from random guesses with the bonds half made, and by drawing the free molecules together, and followed each saddle down on both sides. Isomers of one complex are taken to interconvert freely.", "structures": "The lowest few forms of each molecule and the lowest path's saddles were relaxed in ωB97X-D3(BJ), in def2-TZVP with def2-SVP on C and H. So were that path's intermediates, and the reactants' complex and the deepest one where the potential binds them by over 34 kJ/mol, in one whole spin. That functional also gave the harmonic vibrations (by finite differences), the dipoles, the Mayer bond orders and the Hirshfeld charges, whose free atoms are spherical, spin-restricted Hartree–Fock ones.", "energies": "Single points on those structures in def2-TZVPD, with no counterpoise correction. ωB97M-V is the main method, and each molecule has the spin that is lowest in it. Open shells are unrestricted, and so is a singlet saddle, pair's complex or molecule with a partly filled d shell, where ωB97X-D3(BJ) finds that lower. Those states were tested for stability only in that functional, from which the others start. The d⁰ molecules of Cr, Ru and Os were tested too, unless a doubt says otherwise, but are taken as open shells only where all four functionals prefer that by 8 kJ/mol or more, since exact exchange favours it. Other singlet molecules are restricted and untested. r²SCAN has no exact exchange, and usually puts barriers too low. Spin–orbit coupling is left out, but for the levels of free O, OH and halogen atoms, which are from separate first-order PBE0 runs in our DFT code.", "thermal_terms": "Ideal gases at 1 bar, of rigid rotors with unscaled harmonic vibrations, each in one conformer. The entropy of modes under about 100 cm⁻¹ is damped by Grimme's formula. All the methods share these terms.", "rates": "Transition-state theory from the free reactants over each saddle, with Eckart's tunnelling. That is in series with their meeting, as hard spheres 5 Å across, and with the products' parting, by detailed balance with such a meeting (or for a single product, with its falling apart at kT/h). They're forward rates, in the limit of high pressure, with any complex in a steady state. An error of 10 kJ/mol changes one eightfold at 300 °C. The shared entropies' error can be tenfold too, and isn't in the spread."}, "known_errors": ["Against measurements on small molecules, ωB97M-V missed three of our five marks. Its reaction enthalpies are off by 7 kJ/mol on average (8%) in 27 cases with no transition metal, which passed, and by 20 (24%) in 14 with one, which missed. Its 16 rates of abstraction are off threefold on average, which passed. Its 12 other rates are off twentyfold, and their changes between like cases by 106%, which missed. The worst are its only two of transition metals: Ti(NMe2)4 with NH3 is ten million times too slow, for no known reason, and Fe(CO)4 with H2, which changes spin, 20,000 times too fast. Its 20 activation energies are off by 7 kJ/mol (42%), which missed. In that order CCSD(T), which lacks that Ti case, is off by 6%, 16%, elevenfold, eightfold and 21%. Four more cases have no calculated rate. Nearly all the rates are of silanes and germanes, and none is of Mo, W, Ru, Rh or Ir, nor of an exchange between centres, a silylation, an addition to an oxo or a transfer of O.", "In 47 random cases with a rate, most of them small, a separate search from other random starts gave one over ten times higher in 1 (2%), by 300,000 times, and over ten times lower in 2.", "DFT refines only the potential's lowest saddle for a stage, unless that fails. "], "molecules": {"Rh(cod)Cp": {"spin": "singlet", "reacting_bonds": ["Rh–C 2.22 Å, order 0.43; summed over that group's 5 donor atoms, 1.81"], "charges_e": ["Rh +0.35"], "dipole_D": 0.19, "symmetry_number": 1}, "AlCl3": {"spin": "singlet", "reacting_bonds": ["Al–Cl 2.07 Å, order 1.27"], "charges_e": ["Al +0.54"], "dipole_D": 0.0, "symmetry_number": 6}, "Rh(cod)Cl": {"spin": "singlet", "reacting_bonds": ["Rh–Cl 2.27 Å, order 0.83"], "charges_e": ["Rh +0.36"], "dipole_D": 5.62, "symmetry_number": 1}, "AlCpCl2": {"spin": "singlet", "reacting_bonds": ["Al–C 2.19 Å, order 0.47; summed over that group's 5 donor atoms, 2.18"], "charges_e": ["Al +0.46"], "dipole_D": 4.17, "symmetry_number": 1}}, "reaction_enthalpy_at_298_K_kJ_mol": {"ωB97M-V": 131.1, "PW6B95-D3(BJ)": 115.7, "PBE0-D3(BJ)": 119.3, "r²SCAN-D4": 124.5, "range": "15.4 kJ/mol, 13% of their mean size", "signs": "agree"}, "of_which_zero_point_kJ_mol": 0.0, "ωB97M-V_reaction_free_energy_at_1_bar_kJ_mol": {"100 °C": 119.1, "200 °C": 116.0, "300 °C": 112.8, "400 °C": 109.7}, "paths": [{"whole_spin": "singlet", "tries": 96, "path": "The lowest found. A lower one may exist.", "stages": [{"saddle_between": "the reactants' complex and an intermediate with both the old and the new bonds, by descents in DFT", "imaginary_mode_cm-1": "38i", "enthalpy_over_the_free_reactants_at_298_K_kJ_mol": {"ωB97M-V": -13.0, "PW6B95-D3(BJ)": -17.7, "PBE0-D3(BJ)": -23.4, "r²SCAN-D4": -27.0, "range": "14.0 kJ/mol, 69% of their mean size", "signs": "agree"}, "of_which_zero_point_kJ_mol": 1.9, "entropy_at_298_K_J_mol_K": -193.6, "parting": ["Rh–C 2.18 Å, order 0.48; summed over that group's 5 donor atoms, 1.29", "Al–Cl 2.17 Å, order 0.85"], "forming": ["Rh–Cl 2.65 Å, order 0.34", "Al–C 2.02 Å, order 0.71; summed over that group's 5 donor atoms, 0.80"], "charge_on_the_first_reactants_atoms_e": 0.35, "structure_Å": "Rh 0.00 0.00 0.00; C -0.73 -1.69 -1.12; H 0.05 -2.45 -0.99; C -0.45 -0.68 -2.04; H 0.51 -0.74 -2.55; C -1.50 0.21 -2.69; H -2.44 -0.34 -2.80; H -1.17 0.46 -3.71; C -1.70 1.52 -1.90; H -2.69 1.96 -2.11; H -0.95 2.25 -2.23; C -1.52 1.33 -0.41; H -1.26 2.25 0.13; C -2.04 0.26 0.36; H -2.19 0.47 1.43; C -2.93 -0.85 -0.20; H -3.51 -0.46 -1.05; H -3.67 -1.14 0.56; C -2.10 -2.07 -0.61; H -2.63 -2.69 -1.36; H -1.96 -2.72 0.27; C 1.96 0.94 1.99; H 2.46 1.49 2.80; C 0.49 0.73 2.11; H -0.19 1.50 2.48; C 0.22 -0.65 2.07; H -0.71 -1.15 2.37; C 1.45 -1.33 1.70; H 1.56 -2.40 1.53; C 2.47 -0.39 1.71; H 3.53 -0.62 1.51; Al 2.40 2.25 0.52; Cl 4.46 2.76 0.65; Cl 1.07 3.90 0.68; Cl 2.00 1.15 -1.30"}, {"no_barrier": "On the potential the free products can fall together into an intermediate with both the old and the new bonds with no barrier. ωB97X-D3(BJ) single points at 23 places on that approach, from +5 to -193 kJ/mol over those molecules in their lowest spins, show none over 4 kJ/mol, though one between two of them wouldn't show, and that functional and basis tend to bind more than ωB97M-V does."}], "lowest_complexes_found": [{"what": "the reactants' complex", "enthalpy_over_the_free_reactants_at_298_K_kJ_mol": {"ωB97M-V": -81.7, "PW6B95-D3(BJ)": -83.2, "PBE0-D3(BJ)": -86.3, "r²SCAN-D4": -84.5, "range": "4.6 kJ/mol, 5% of their mean size", "signs": "agree"}, "entropy_at_298_K_J_mol_K": -177.0, "parting": ["Rh–C 2.21 Å, order 0.41; summed over that group's 5 donor atoms, 1.66", "Al–Cl 2.11 Å, order 1.14"], "forming": ["Rh–Cl 5.18 Å, order 0.00", "Al–C 2.15 Å, order 0.47; summed over that group's 5 donor atoms, 0.59"], "charge_on_the_first_reactants_atoms_e": 0.38}, {"what": "an intermediate with both the old and the new bonds", "enthalpy_over_the_free_reactants_at_298_K_kJ_mol": {"ωB97M-V": -46.0, "PW6B95-D3(BJ)": -51.8, "PBE0-D3(BJ)": -50.2, "r²SCAN-D4": -46.5, "range": "5.8 kJ/mol, 12% of their mean size", "signs": "agree"}, "entropy_at_298_K_J_mol_K": -179.8, "parting": ["Rh–C 2.38 Å, order 0.34; summed over that group's 5 donor atoms, 0.64", "Al–Cl 2.20 Å, order 0.75"], "forming": ["Rh–Cl 2.42 Å, order 0.50", "Al–C 2.02 Å, order 0.71; summed over that group's 5 donor atoms, 0.94"], "charge_on_the_first_reactants_atoms_e": 0.25}]}], "rates": {"°C": [100, 200, 300, 400], "log10_rate_constant_cm3_per_molecule_and_s": {"ωB97M-V": [-26.3, -22.4, -19.8, -18.0], "PW6B95-D3(BJ)": [-24.2, -20.7, -18.4, -16.8], "PBE0-D3(BJ)": [-24.7, -21.1, -18.8, -17.1], "r²SCAN-D4": [-25.4, -21.7, -19.2, -17.5], "range": [2.1, 1.7, 1.4, 1.2]}, "ωB97M-V_log10_chance_per_collision": [-16.7, -12.8, -10.3, -8.5], "ωB97M-V_limited_at_300_°C_by": "the products' parting, so this is only a ceiling, and the need to line up can make the real rate far lower", "ωB97M-V_tunnelling_factor_at_the_highest_saddle": [1.0, 1.0, 1.0, 1.0]}, "doubts": ["Some of these results are doubtful; see the notes after them."], "notes_on_the_results": {"doubts": ["Its highest saddle lies below the free reactants in electronic energy, where transition-state theory overstates the rate. No barrier was sought on the way into the complex before it."]}, "run_times": ["search over shapes, conformers and spins, with the learned potential OrbMol-v2 (31 atoms): 213 s on 16 vCPUs (AMD EPYC).", "ωB97X-D3(BJ) relaxations and vibrations, and single points in four functionals, in PySCF (31 atoms): 2,997 s on 16 vCPUs (AMD EPYC).", "search over shapes, conformers and spins, with the learned potential OrbMol-v2, 3 runs (4 to 22 atoms): 13 to 62 s each on 4 vCPUs (AMD EPYC, Intel Xeon).", "ωB97X-D3(BJ) relaxations and vibrations, and single points in four functionals, in PySCF (4 atoms): 68 s on 4 vCPUs (AMD EPYC).", "ωB97X-D3(BJ) relaxations and vibrations, and single points in four functionals, in PySCF, 2 runs (13 to 22 atoms): 547 to 3,801 s each on 8 vCPUs (AMD EPYC).", "search for a reaction's path, with the learned potential OrbMol-v2 (35 atoms): 2,231 s on 16 vCPUs (AMD EPYC).", "ωB97X-D3(BJ) saddle search and vibrations, and single points in four functionals, in PySCF (35 atoms): 13,839 s on 32 vCPUs (AMD EPYC).", "ωB97X-D3(BJ) single points along a path, in PySCF (35 atoms): 2,558 s on 32 vCPUs (AMD EPYC).", "ωB97X-D3(BJ) relaxation of a complex, its vibrations, and single points in four functionals, in PySCF, 2 runs (35 atoms): 7,196 to 7,773 s each on 32 vCPUs (AMD EPYC, Intel Xeon)."]}